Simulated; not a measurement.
{"material": "Cmcm VB(111) on Pmc2₁ AlInN₂(110) [wurtzite (10-10)]", "family": "metals on semiconductors and insulators", "design": {"substrate": "AlInN2", "film": "VB", "fit": 1}, "method": "One abrupt interface between two stoichiometric slabs in vacuum, at 0 K, with the film strained to the substrate. Indices are on the axes of each space group's standard setting. Each crystal was relaxed beforehand in r²SCAN+rVV10 in VASP. The learned potential PET-MAD ranked its faces and endings, and with D3 chose the arrangement, and but for magnetic metals and some other magnets set the film's thinning and inner displacements and each slab's far face, which DFT holds as they are. r²SCAN+rVV10 in our DFT code (PAW, 480 eV, dipole correction) relaxed up to 6 Å on each side of the interface, and the same atoms of each slab alone, for up to three pairs of endings. The values are those of the pair with the highest work of separation less the cost of its two cuts, which is the potential's less what the bare slabs gain in DFT. Band edges are those of the unstrained bulk crystals in HSE06, plus any spin–orbit shift from r²SCAN in VASP, lined up by the atoms' potentials in each slab's middle, and followed to the interface along any field there.", "check_against_measurements": {"summary": "The barriers were compared with published measurements on 249 pairs, whatever face was measured and with a pair's two barriers related by its measured gap, and were 0.45 eV off for electrons and 0.53 for holes (root mean square), with the largest misses on wide gaps. Their differences between two substrates under one metal beat predicting none, though for electrons only narrowly without the gaps of over 5 eV, but those between two metals on one substrate didn't: they were 0.44 eV off against 0.38, though 70% of those measured at 0.2 eV or more had the right sign. The works were compared with those of 62 pairs, mostly from liquid drops on ceramics or glass and then raised by 28% (the median by which the solid metals' calculated surface energies exceed their liquids' measured surface tensions), and were 0.76 J/m² too high on average, most of all on nitrides, SiC and diamond, and their differences were worse than predicting none (1.04 against 0.54 J/m²). The dipole is unchecked. Where two metals' barriers were calculated to differ by 0.65 eV or more, the measured difference was typically a third of that, so a ranking of metals is the calculation's, and may not hold in real contacts. The 25 electron barriers that were calculated at 0.6 eV or less, with 1.5 eV or more for holes, were 0.5 eV too low on average. About a fifth of the library was added after this comparison: most of its magnets, ordered alloys and semimetals, every crystal of over 24 atoms, and those with Pr, Nd or a noble gas. Eleven electron barriers with those metals, seven of them Cr's, were then 0.77 eV off, or 0.43 without Cr on BN, which was 2.2 eV too low. Three more were stopped unfinished.", "properties": {"electron barrier": {"bar": "missed, with an error in a change of substrate of 0.63 eV, against a bar of 0.40 and 1.31 for predicting no change", "least_change_taken_as_resolved": "0.65 eV"}, "hole barrier": {"bar": "missed, with an error in a change of substrate of 0.80 eV, against a bar of 0.40 and 1.71 for predicting no change", "least_change_taken_as_resolved": "0.8 eV"}}, "failed": {"a barrier's change between two metals on one substrate": "an error of 0.44 eV, against a bar of 0.40 and 0.38 for predicting no change", "work of separation": "an error in a change of 1.04 J/m², against a bar of 0.45 and 0.54 for predicting no change"}}, "known_limit": "Against measurements of liquid metals on crystals with a gap, this method's works of separation did worse than predicting no change. They are those of ideal, clean faces, and can be many times the measured ones, above all on diamond, SiC and nitrides.", "warnings": ["AlInN₂ is a small ordered cell, which stands for a crystal whose mixed atoms are usually disordered. Its gap and band edges may differ from a random one's by a few tenths of an eV.", "Nothing tests how far the two crystals would react in time, or whether this interface could be grown. Other faces, endings or oxygen contents can give very different values."], "caution": "Some of these results are doubtful; see the notes after them.", "substrate": {"formula": "AlInN2", "space_group": "Pmc2_1", "lattice_lengths_A": [3.288, 5.762, 5.368], "face": "(110)", "cells_in_the_ending": 1, "outer_planes_before_relaxing": "AlInN₂, AlInN₂ at 1.0 Å, AlInN₂ at 2.9 Å", "on_the_relaxed_bare_face": "each element's outermost atom lies at a depth of 0.0 Å for N, 0.0 Å for In and 0.3 Å for Al", "hse06_gap_eV": 2.51, "r2scan_rvv10_gap_without_spin_orbit_coupling_eV": 1.75, "spin_orbit_coupling_included": true, "bare_ionisation_energy_eV": 6.1, "bare_electron_affinity_eV": 3.59}, "film": {"formula": "VB", "space_group": "Cmcm", "lattice_lengths_A": [3.031, 7.999, 2.955], "face": "(111)", "cells_in_the_ending": 1, "outer_planes_before_relaxing": "VB, VB at 0.7 Å, VB at 2.1 Å, VB at 2.7 Å", "on_the_relaxed_bare_face": "each element's outermost atom lies at a depth of 0.0 Å for B and 0.2 Å for V", "note": "The lattice lengths are the unstrained crystal's, and the bare levels the strained film's.", "bare_work_function_eV": 4.74}, "fit": "2 cells of VB(111) on 1 of AlInN₂(110), with [11-2] along [001], in 35.6 Å² and 104 atoms; the film is strained by +3.3% and −1.6% in the plane and −0.1% along its normal", "values": {"electron_barrier_eV": 0.1, "hole_barrier_eV": 2.41, "work_of_separation_J_per_m2": 2.75, "shortest_distance_across_A": 1.59, "interface_dipole_eV": 1.05}, "standard_errors": {"electron_barrier_eV": 0.2, "hole_barrier_eV": 0.2, "interface_dipole_eV": 0.2}, "definitions": {"electron_barrier_eV": "The substrate's conduction edge less the Fermi level.", "hole_barrier_eV": "The Fermi level less the substrate's valence edge.", "work_of_separation_J_per_m2": "The energy to part the interface into two relaxed slabs, with the film still strained.", "shortest_distance_across_A": "The shortest distance between an atom of the substrate and one of the film.", "interface_dipole_eV": "How far joining raises the film's levels against the substrate's, from where a common vacuum level puts them.", "standard_errors": "Rough allowances for tied endings, a field in a slab, charge in r²SCAN's bands or a semimetal's gap on the k-mesh. They aren't statistical, and leave out the method's own error."}, "search": ["the learned potential PET-MAD, with D3's dispersion, relaxed 32 placings, and has a work of separation of 2.93 J/m² for this one", "AlInN₂ ends, before relaxing and in one cell of its face, in AlInN₂, AlInN₂ at 1.0 Å, AlInN₂ at 2.9 Å", "VB ends, before relaxing and in one cell of its face, in VB, VB at 0.7 Å, VB at 2.1 Å, VB at 2.7 Å", "AlInN₂'s indices are on its ordered cell's axes, and its (110) is the (10-10) face of its parent wurtzite"], "other_endings": [], "bonding": "shortest distance across 1.59 Å (B–N, the film's atom first); contacts within 1.17 times their covalent radii and 0.7 Å of both atoms' shortest: B–N 2.8 per nm² at 1.59 Å, B–Al 2.8 per nm² at 2.11 Å, V–N 8.4 per nm² at 2.19–2.48 Å, B–In 2.8 per nm² at 2.61 Å, V–In 8.4 per nm² at 2.70–3.26 Å", "structure": {"cell_A": [[5.368, 0.0, 0.0], [0.0, 6.634, 0.0], [0.0, 0.0, 44.8]], "symbols": "N In Al N N Al In N N In Al N N Al In N N In Al N N Al In N N In Al N N Al In N N In Al N N Al In N N In Al N N Al In N N In Al N N Al In N B V V B B V V B B V V B B V V B B V V B B V V B B V V B B V V B B V V B B V V B B V V B B V V B", "substrate_atoms": 56, "positions_from_the_learned_potential_A": [[4.82, 4.43, 7.14], [2.78, 4.37, 7.17], [2.8, 0.99, 7.44], [4.52, 0.83, 7.13], [1.85, 6.12, 7.87], [5.33, 6.02, 7.94], [5.32, 2.57, 7.93], [2.12, 2.56, 8.1], [4.87, 6.08, 9.86], [2.69, 5.98, 9.93], [2.7, 2.61, 9.98], [4.57, 2.47, 9.99], [1.89, 1.12, 10.76], [5.37, 1.01, 10.84], [5.35, 4.24, 10.86], [2.16, 4.17, 10.93], [4.87, 1.07, 12.7], [2.69, 1.0, 12.74], [2.7, 4.24, 12.78], [4.57, 4.1, 12.86], [1.89, 2.76, 13.62], [0.01, 2.63, 13.7], [0.0, 5.87, 13.74], [2.19, 5.8, 13.78], [4.87, 2.69, 15.55], [2.69, 2.63, 15.59], [2.7, 5.87, 15.64], [4.57, 5.73, 15.71], [1.89, 4.39, 16.48], [0.01, 4.26, 16.55], [0.0, 0.86, 16.6], [2.19, 0.8, 16.64], [4.87, 4.32, 18.41], [2.69, 4.26, 18.45], [2.7, 0.86, 18.49], [4.57, 0.73, 18.57], [1.89, 6.02, 19.34], [0.01, 5.89, 19.41], [0.0, 2.49, 19.45], [2.19, 2.43, 19.49], [4.85, 5.98, 21.25], [2.68, 5.91, 21.31], [2.69, 2.48, 21.35], [4.57, 2.36, 21.42], [1.9, 1.03, 22.29], [0.01, 0.89, 22.24], [0.01, 4.15, 22.2], [2.17, 4.05, 22.32], [4.82, 0.96, 24.07], [2.65, 0.94, 24.31], [2.71, 4.08, 24.14], [4.56, 4.03, 24.14], [1.85, 2.75, 25.19], [0.01, 2.55, 24.93], [5.31, 5.77, 25.12], [2.14, 5.56, 25.16], [0.03, 3.02, 37.67], [3.61, 1.74, 37.46], [0.95, 1.0, 37.1], [4.41, 6.39, 37.07], [4.54, 0.95, 35.69], [5.34, 3.03, 35.49], [0.02, 5.6, 35.12], [0.82, 1.03, 34.93], [0.92, 2.26, 33.65], [4.41, 1.0, 33.47], [1.77, 0.26, 33.07], [5.26, 5.63, 32.89], [5.36, 0.23, 31.62], [0.8, 2.29, 31.45], [3.51, 1.55, 31.03], [1.65, 0.29, 30.85], [1.74, 1.53, 29.57], [5.25, 0.27, 29.39], [5.29, 2.86, 29.05], [3.38, 1.59, 28.84], [0.83, 6.16, 27.51], [1.65, 1.63, 27.32], [4.37, 0.86, 27.08], [5.1, 2.86, 26.99], [2.72, 6.33, 37.67], [0.93, 5.06, 37.46], [3.64, 4.31, 37.1], [1.73, 3.07, 37.07], [1.86, 4.27, 35.69], [2.65, 6.34, 35.49], [2.7, 2.29, 35.12], [3.5, 4.35, 34.93], [3.61, 5.58, 33.65], [1.73, 4.31, 33.47], [4.45, 3.58, 33.07], [2.58, 2.31, 32.89], [2.67, 3.55, 31.62], [3.49, 5.61, 31.44], [0.84, 4.88, 31.03], [4.32, 3.62, 30.87], [4.44, 4.85, 29.6], [2.54, 3.59, 29.4], [2.58, 6.16, 28.93], [0.73, 4.91, 28.81], [3.51, 2.84, 27.59], [4.32, 4.88, 27.49], [1.66, 4.11, 26.88], [2.5, 6.16, 26.56]], "relaxed_positions_A": [[4.82, 4.43, 7.14], [2.78, 4.37, 7.17], [2.8, 0.99, 7.44], [4.52, 0.83, 7.13], [1.85, 6.12, 7.87], [5.33, 6.02, 7.94], [5.32, 2.57, 7.93], [2.12, 2.56, 8.1], [4.87, 6.08, 9.86], [2.69, 5.98, 9.93], [2.7, 2.61, 9.98], [4.57, 2.47, 9.99], [1.89, 1.12, 10.76], [5.37, 1.01, 10.84], [5.35, 4.24, 10.86], [2.16, 4.17, 10.93], [4.87, 1.07, 12.7], [2.69, 1.0, 12.74], [2.7, 4.24, 12.78], [4.57, 4.1, 12.86], [1.89, 2.76, 13.62], [0.01, 2.63, 13.7], [0.0, 5.87, 13.74], [2.19, 5.8, 13.78], [4.87, 2.69, 15.55], [2.69, 2.63, 15.59], [2.7, 5.87, 15.64], [4.57, 5.73, 15.71], [1.89, 4.39, 16.48], [0.01, 4.26, 16.55], [0.0, 0.86, 16.6], [2.19, 0.8, 16.64], [4.87, 4.32, 18.41], [2.69, 4.26, 18.45], [2.7, 0.86, 18.49], [4.57, 0.73, 18.57], [1.89, 6.02, 19.34], [0.01, 5.89, 19.41], [0.0, 2.49, 19.45], [2.19, 2.43, 19.49], [4.86, 5.98, 21.24], [2.68, 5.92, 21.33], [2.69, 2.48, 21.36], [4.57, 2.36, 21.41], [1.89, 1.03, 22.3], [0.0, 0.89, 22.24], [0.0, 4.15, 22.22], [2.16, 4.06, 22.32], [4.8, 0.96, 24.06], [2.64, 0.94, 24.35], [2.69, 4.08, 24.15], [4.54, 4.02, 24.15], [1.83, 2.76, 25.17], [-0.01, 2.55, 24.95], [5.26, 5.77, 25.15], [2.11, 5.54, 25.2], [0.04, 3.02, 37.72], [3.63, 1.75, 37.52], [0.96, 1.0, 37.15], [4.42, 6.39, 37.13], [4.55, 0.96, 35.74], [5.35, 3.03, 35.55], [0.03, 5.61, 35.17], [0.83, 1.03, 34.98], [0.93, 2.26, 33.7], [4.43, 1.0, 33.53], [1.78, 0.27, 33.12], [5.27, 5.64, 32.95], [5.37, 0.24, 31.67], [0.82, 2.29, 31.49], [3.52, 1.55, 31.09], [1.66, 0.29, 30.9], [1.75, 1.53, 29.62], [5.26, 0.27, 29.44], [5.29, 2.85, 29.09], [3.38, 1.59, 28.89], [0.84, 6.17, 27.55], [1.67, 1.62, 27.37], [4.36, 0.85, 27.13], [5.12, 2.85, 27.02], [2.73, 6.34, 37.72], [0.94, 5.07, 37.52], [3.65, 4.32, 37.15], [1.74, 3.07, 37.13], [1.87, 4.28, 35.74], [2.67, 6.35, 35.55], [2.71, 2.29, 35.17], [3.52, 4.35, 34.98], [3.62, 5.58, 33.7], [1.74, 4.32, 33.53], [4.46, 3.59, 33.12], [2.59, 2.32, 32.95], [2.68, 3.55, 31.67], [3.5, 5.62, 31.49], [0.85, 4.87, 31.08], [4.33, 3.62, 30.92], [4.45, 4.85, 29.65], [2.56, 3.59, 29.46], [2.59, 6.16, 29.0], [0.74, 4.91, 28.84], [3.51, 2.84, 27.62], [4.33, 4.89, 27.52], [1.67, 4.12, 26.88], [2.5, 6.18, 26.6]], "largest_force_eV_per_A": 0.027}, "notes_on_the_results": {"warnings": ["The Fermi level has reached r²SCAN's own conduction band, whose carriers hold it back, so the barriers are less sure. The edges are read just behind the relaxed atoms."]}, "run_times": ["structure search with the learned potential PET-MAD and D3 (104 atoms): 233 s on 16 vCPUs (AMD EPYC).", "r²SCAN+rVV10 potentials and edges of a bulk crystal in our DFT code (8 atoms): 5 s on 16 vCPUs (AMD EPYC).", "HSE06 band edges of a bulk crystal in our DFT code (8 atoms): 9 s on 16 vCPUs (AMD EPYC).", "r²SCAN+rVV10 relaxation of a slab in our DFT code, 3 runs (48 to 104 atoms): 44 to 163 s each on 16 vCPUs (AMD EPYC).", "r²SCAN+rVV10 single point of a slab in our DFT code, 3 runs (48 to 104 atoms): 35 to 215 s each on 16 vCPUs (AMD EPYC)."]}